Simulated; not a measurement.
{"series": "Wet etching of GeH₂(GeH₃)–GeH₃ by HF₂⁻", "what_changes": "the number of explicit waters", "about": "These values are gathered from the members' own records, and the series may have further members that aren't given here. A pair of members is compared in the methods that have both. The methods disagree on it if two put it in opposite orders, each by more than any stated margin, and it's otherwise too close to tell if one is within that margin. Signs are counted likewise. A percentage is null where the mean size is within the margin. Agreement between methods doesn't show that they're right.", "quantities": [{"quantity": "the free-energy barrier at 25 °C, in kJ/mol, as the largest rise from the separate reactants, their complex or an intermediate", "methods_and_checks": ["Each cluster is a free molecule, whose name gives the bond that breaks after a dash, or as atoms 1 and 2 of its SMILES, and one step's rate isn't a film's etch rate. The functionals' values are def2-TZVPD single points by PySCF 2.15.1, in SMD water unless another continuum is named, on B3LYP-D4's structures, which a learned potential proposed, and with B3LYP-D4's vibrations. Any CCSD(T) is Psi4 1.11's DLPNO, with MP2's correction to the basis limit and ωB97M-V's solvation. The separate reactants are the cluster alone, and the etchant with its waters, each at 1 mol/L but for water, which is pure. Every method's barrier is along the path whose top is the lowest found by ωB97M-V, though it may start from a minimum beside that path, and every method's highest free energy is on that same path, which needn't be the lowest by the other methods. These calculations missed their check against measurements. ωB97M-V's barriers are 13 kJ/mol (17%) off on average for molecules in water, and order 49 of 53 clearly different pairs rightly, but its differences are about as far off as the measured ones are large. Against films' etch rates it's 27 kJ/mol (30%) off for Si, Ge and their compounds, and 44 (54%) too low for metals' oxides. It orders only 24 of 35 clear pairs of films rightly, and wrongly makes nitride faster than silica in dilute HF, and Ge slower than Si in H₂O₂.", {"for": ["no further water molecules", "1 further water molecule"], "about": "The continuum alone hydrates a small ion too weakly, so with few waters the separate reactants lie too high, by tens of kJ/mol where there are none, and the levels above them are too low. The barrier can still be much higher, with so little water to carry a proton or hydrate the group that leaves."}], "members": [{"member": "no further water molecules", "note": "Direct.", "ωB97M-V": 131.8, "PBE0-D3(BJ)": 135.7, "r²SCAN-D4": 129.1, "LC-ωPBE-D3(BJ)": 151.6, "ωB97M-V in C-PCM": 130.2}, {"member": "1 further water molecule", "note": "Direct. Its record lists a doubt.", "ωB97M-V": 141.0, "PBE0-D3(BJ)": 151.4, "r²SCAN-D4": 143.8, "LC-ωPBE-D3(BJ)": 160.3, "ωB97M-V in C-PCM": 147.6}, {"member": "2 further water molecules", "note": "Direct. Its record lists a doubt.", "ωB97M-V": 155.1, "PBE0-D3(BJ)": 164.8, "r²SCAN-D4": 157.2, "LC-ωPBE-D3(BJ)": 174.2, "ωB97M-V in C-PCM": 160.9}, {"member": "3 further water molecules", "note": "Direct. Its record lists a doubt.", "ωB97M-V": 155.6, "PBE0-D3(BJ)": 158.7, "r²SCAN-D4": 151.8, "LC-ωPBE-D3(BJ)": 172.6, "CCSD(T)": 170.3, "ωB97M-V in C-PCM": 160.4}, {"member": "4 further water molecules", "note": "Direct. Its record lists a doubt.", "ωB97M-V": 151.1, "PBE0-D3(BJ)": 154.0, "r²SCAN-D4": 148.2, "LC-ωPBE-D3(BJ)": 170.5, "ωB97M-V in C-PCM": 147.6}, {"member": "6 further water molecules", "note": "Direct. Its record lists a doubt.", "ωB97M-V": 153.0, "PBE0-D3(BJ)": 155.9, "r²SCAN-D4": 153.9, "LC-ωPBE-D3(BJ)": 166.5, "ωB97M-V in C-PCM": 168.2}], "agreement": {"margin": 4.0, "all methods": {"on_each_member's_sign": {"agree": 6, "disagree": 0}, "on_each_pair's_order": {"agree": 8, "disagree": 2, "too_close_to_tell": 5}}, "PBE0-D3(BJ) against ωB97M-V": {"on_each_member's_sign": {"agree": 6, "disagree": 0}, "on_each_pair's_order": {"agree": 9, "disagree": 0, "too_close_to_tell": 6}, "mean_difference": 5.48, "mean_absolute_difference_as_percent_of_the_mean_size": 3.7, "mean_absolute_difference_in_changes_between_members_as_percent_of_their_mean_size": 36.0}, "r²SCAN-D4 against ωB97M-V": {"on_each_member's_sign": {"agree": 6, "disagree": 0}, "on_each_pair's_order": {"agree": 9, "disagree": 0, "too_close_to_tell": 6}, "mean_difference": -0.6, "mean_absolute_difference_as_percent_of_the_mean_size": 1.7, "mean_absolute_difference_in_changes_between_members_as_percent_of_their_mean_size": 31.6}, "LC-ωPBE-D3(BJ) against ωB97M-V": {"on_each_member's_sign": {"agree": 6, "disagree": 0}, "on_each_pair's_order": {"agree": 9, "disagree": 0, "too_close_to_tell": 6}, "mean_difference": 18.0, "mean_absolute_difference_as_percent_of_the_mean_size": 12.2, "mean_absolute_difference_in_changes_between_members_as_percent_of_their_mean_size": 23.8}, "ωB97M-V in C-PCM against ωB97M-V": {"on_each_member's_sign": {"agree": 6, "disagree": 0}, "on_each_pair's_order": {"agree": 9, "disagree": 0, "too_close_to_tell": 6}, "mean_difference": 4.55, "mean_absolute_difference_as_percent_of_the_mean_size": 4.2, "mean_absolute_difference_in_changes_between_members_as_percent_of_their_mean_size": 73.0}}}, {"quantity": "the path's highest free energy above the separate reactants at 25 °C, in kJ/mol", "methods_and_checks": ["Each cluster is a free molecule, whose name gives the bond that breaks after a dash, or as atoms 1 and 2 of its SMILES, and one step's rate isn't a film's etch rate. The functionals' values are def2-TZVPD single points by PySCF 2.15.1, in SMD water unless another continuum is named, on B3LYP-D4's structures, which a learned potential proposed, and with B3LYP-D4's vibrations. Any CCSD(T) is Psi4 1.11's DLPNO, with MP2's correction to the basis limit and ωB97M-V's solvation. The separate reactants are the cluster alone, and the etchant with its waters, each at 1 mol/L but for water, which is pure. Every method's barrier is along the path whose top is the lowest found by ωB97M-V, though it may start from a minimum beside that path, and every method's highest free energy is on that same path, which needn't be the lowest by the other methods. These calculations missed their check against measurements. ωB97M-V's barriers are 13 kJ/mol (17%) off on average for molecules in water, and order 49 of 53 clearly different pairs rightly, but its differences are about as far off as the measured ones are large. Against films' etch rates it's 27 kJ/mol (30%) off for Si, Ge and their compounds, and 44 (54%) too low for metals' oxides. It orders only 24 of 35 clear pairs of films rightly, and wrongly makes nitride faster than silica in dilute HF, and Ge slower than Si in H₂O₂.", {"for": ["no further water molecules", "1 further water molecule"], "about": "The continuum alone hydrates a small ion too weakly, so with few waters the separate reactants lie too high, by tens of kJ/mol where there are none, and the levels above them are too low. The barrier can still be much higher, with so little water to carry a proton or hydrate the group that leaves."}], "members": [{"member": "no further water molecules", "ωB97M-V": 131.8, "PBE0-D3(BJ)": 135.7, "r²SCAN-D4": 129.1, "LC-ωPBE-D3(BJ)": 151.6, "ωB97M-V in C-PCM": 130.2}, {"member": "1 further water molecule", "ωB97M-V": 141.0, "PBE0-D3(BJ)": 151.4, "r²SCAN-D4": 143.8, "LC-ωPBE-D3(BJ)": 160.3, "ωB97M-V in C-PCM": 147.6}, {"member": "2 further water molecules", "ωB97M-V": 155.1, "PBE0-D3(BJ)": 164.8, "r²SCAN-D4": 157.2, "LC-ωPBE-D3(BJ)": 174.2, "ωB97M-V in C-PCM": 160.9}, {"member": "3 further water molecules", "ωB97M-V": 155.6, "PBE0-D3(BJ)": 158.7, "r²SCAN-D4": 151.8, "LC-ωPBE-D3(BJ)": 172.6, "CCSD(T)": 170.3, "ωB97M-V in C-PCM": 160.4}, {"member": "4 further water molecules", "ωB97M-V": 151.1, "PBE0-D3(BJ)": 154.0, "r²SCAN-D4": 148.2, "LC-ωPBE-D3(BJ)": 170.5, "ωB97M-V in C-PCM": 147.6}, {"member": "6 further water molecules", "ωB97M-V": 153.0, "PBE0-D3(BJ)": 155.9, "r²SCAN-D4": 153.9, "LC-ωPBE-D3(BJ)": 166.5, "ωB97M-V in C-PCM": 168.2}], "agreement": {"margin": 4.0, "all methods": {"on_each_member's_sign": {"agree": 6, "disagree": 0}, "on_each_pair's_order": {"agree": 8, "disagree": 2, "too_close_to_tell": 5}}, "PBE0-D3(BJ) against ωB97M-V": {"on_each_member's_sign": {"agree": 6, "disagree": 0}, "on_each_pair's_order": {"agree": 9, "disagree": 0, "too_close_to_tell": 6}, "mean_difference": 5.48, "mean_absolute_difference_as_percent_of_the_mean_size": 3.7, "mean_absolute_difference_in_changes_between_members_as_percent_of_their_mean_size": 36.0}, "r²SCAN-D4 against ωB97M-V": {"on_each_member's_sign": {"agree": 6, "disagree": 0}, "on_each_pair's_order": {"agree": 9, "disagree": 0, "too_close_to_tell": 6}, "mean_difference": -0.6, "mean_absolute_difference_as_percent_of_the_mean_size": 1.7, "mean_absolute_difference_in_changes_between_members_as_percent_of_their_mean_size": 31.6}, "LC-ωPBE-D3(BJ) against ωB97M-V": {"on_each_member's_sign": {"agree": 6, "disagree": 0}, "on_each_pair's_order": {"agree": 9, "disagree": 0, "too_close_to_tell": 6}, "mean_difference": 18.0, "mean_absolute_difference_as_percent_of_the_mean_size": 12.2, "mean_absolute_difference_in_changes_between_members_as_percent_of_their_mean_size": 23.8}, "ωB97M-V in C-PCM against ωB97M-V": {"on_each_member's_sign": {"agree": 6, "disagree": 0}, "on_each_pair's_order": {"agree": 9, "disagree": 0, "too_close_to_tell": 6}, "mean_difference": 4.55, "mean_absolute_difference_as_percent_of_the_mean_size": 4.2, "mean_absolute_difference_in_changes_between_members_as_percent_of_their_mean_size": 73.0}}}]}